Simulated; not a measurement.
{"series": "Adsorption of Mo(NMe2)4 on TiN(111)", "what_changes": "how the surface is ended", "about": "These values are gathered from the members' own records, and the series may have further members that aren't given here. A pair of members is compared in the methods that have both. The methods disagree on it if two put it in opposite orders, each by more than any stated margin, and it's otherwise too close to tell if one is within that margin. Signs are counted likewise. A percentage is null where the mean size is within the margin. Agreement between methods doesn't show that they're right.", "quantities": [{"quantity": "adsorption energy, in eV", "methods_and_checks": ["Plane-wave PAW DFT, with one adsorbate in a periodic slab's cell. A learned potential proposed the poses, r²SCAN+rVV10 relaxed the best, and the other functionals took its lowest structure, which they relaxed again on metals and left as it was elsewhere, so another form may be lower in them. Each value is for the lowest structure found in which the adsorbate stays whole, counted from the clean slab and the free adsorbate, and is negative for binding. A member that reacted in every start, or in effect in its lowest structure, is missing. Reactions weren't searched for and no barrier was calculated, so a member with no remark on a lower product may be only metastable too. Members can also differ in their cell, as each one's coverage shows, and unlike surfaces in their slab's thickness and in how fully they're ended."], "members": [{"member": "TiN(111), with a full layer of NH in the places of the next N", "note": "1.1 per nm²; no bond to the surface; its class is unchecked against measurements", "r²SCAN+rVV10": -0.75, "rev-vdW-DF2": -0.64, "vdW-DF2": -0.67}, {"member": "TiN(111), with a full layer of O in the places of the next N", "note": "1.1 per nm²; N bonded to the surface's Ti at 2.05 Å, with 3 Ti–N bonds of the slab opened; its class is unchecked against measurements", "r²SCAN+rVV10": -1.68, "rev-vdW-DF2": -1.46, "vdW-DF2": -2.02}, {"member": "TiN(111), with a full layer of O in the places of the next N, and H on one O in three", "note": "1.1 per nm²; hydrogen-bonded; the search also met a lower product of a reaction, at -2.19 eV in r²SCAN+rVV10; its class is unchecked against measurements", "r²SCAN+rVV10": -1.16, "rev-vdW-DF2": -1.03, "vdW-DF2": -1.01}], "agreement": {"margin": 0.05, "all methods": {"on_each_member's_sign": {"agree": 3, "disagree": 0}, "on_each_pair's_order": {"agree": 3, "disagree": 0}}, "rev-vdW-DF2 against r²SCAN+rVV10": {"on_each_member's_sign": {"agree": 3, "disagree": 0}, "on_each_pair's_order": {"agree": 3, "disagree": 0}, "mean_difference": 0.153, "mean_absolute_difference_as_percent_of_the_mean_size": 12.8, "mean_absolute_difference_in_changes_between_members_as_percent_of_their_mean_size": 11.8}, "vdW-DF2 against r²SCAN+rVV10": {"on_each_member's_sign": {"agree": 3, "disagree": 0}, "on_each_pair's_order": {"agree": 3, "disagree": 0}, "mean_difference": -0.0367, "mean_absolute_difference_as_percent_of_the_mean_size": 15.9, "mean_absolute_difference_in_changes_between_members_as_percent_of_their_mean_size": 52.7}}}]}